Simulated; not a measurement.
{"material": "Fddd Sc₂Te₃(001) on P4/nmm BiOBr(001)", "family": "junctions of semiconductors and insulators", "design": {"substrate": "BiOBr", "film": "Sc2Te3", "fit": 1}, "method": "One abrupt interface between two stoichiometric slabs in vacuum, at 0 K, with the film strained to the substrate. Indices are on the axes of each space group's standard setting. Each crystal was relaxed beforehand in r²SCAN+rVV10 in VASP. The learned potential PET-MAD ranked its faces and endings, and with D3 chose the arrangement, and but for magnetic metals and some other magnets set the film's thinning and inner displacements and each slab's far face, which DFT holds as they are. r²SCAN+rVV10 in our DFT code (PAW, 480 eV, dipole correction) relaxed up to 6 Å on each side of the interface, and the same atoms of each slab alone, for up to three pairs of endings. The values are those of the pair with the highest work of separation less the cost of its two cuts, which is the potential's less what the bare slabs gain in DFT. Band edges are those of the unstrained bulk crystals in HSE06, plus any spin–orbit shift, lined up by the atoms' potentials in each slab's middle, and followed to the interface along any field there. The spin–orbit shifts of BiOBr and Sc₂Te₃ are HSE06's own, on that build. They're how far the whole zone's edges move, against the mean potential, when the coupling is turned on.", "check_against_measurements": {"summary": "The valence offsets were compared with published measurements on 103 pairs, whatever face was measured, and the conduction offsets on 40, many of them derived from measured gaps. They were 0.91 and 0.93 eV off (root mean square). Half of the valence offsets were within 0.38 eV, but 19 missed by over 1 eV, and the worst by 3.9 eV. Sorted afterwards, those with a face that is said to be made neutral by a partly filled plane, or with a warning of a field, did no better than predicting no change, and those with a gap of over 6 eV were about 1.2 eV off. The work and the dipole are unchecked. About a fifth of the library was added after this comparison: most of its magnets, ordered alloys and semimetals, every crystal of over 24 atoms, and those with Pr, Nd or a noble gas.", "properties": {"valence offset": {"bar": "missed, with a mean error in a change of 0.92 eV, against a bar of 0.35 and 1.76 for predicting no change", "least_change_taken_as_resolved": "0.95 eV"}, "conduction offset": {"bar": "missed, with a mean error in a change of 0.70 eV, against a bar of 0.35 and 1.42 for predicting no change", "least_change_taken_as_resolved": "0.95 eV"}}}, "warnings": ["Nothing tests how far the two crystals would react in time, or whether this interface could be grown. Other faces, endings or oxygen contents can give very different values."], "caution": "Some of these results are doubtful; see the notes after them.", "substrate": {"formula": "BiOBr", "space_group": "P4/nmm", "lattice_lengths_A": [3.926, 3.926, 8.146], "face": "(001)", "cells_in_the_ending": 1, "outer_planes_before_relaxing": "Br, Bi at 1.5 Å, O₂ at 2.8 Å", "on_the_relaxed_bare_face": "each element's outermost atom lies at a depth of 0.0 Å for Br, 1.6 Å for Bi and 2.8 Å for O", "hse06_gap_eV": 2.68, "r2scan_rvv10_gap_without_spin_orbit_coupling_eV": 2.52, "spin_orbit_coupling_included": true, "bare_ionisation_energy_eV": 7.82, "bare_electron_affinity_eV": 5.14}, "film": {"formula": "Sc2Te3", "space_group": "Fddd", "lattice_lengths_A": [8.261, 11.688, 24.725], "face": "(001)", "cells_in_the_ending": 1, "outer_planes_before_relaxing": "ScTe₂, Sc₂Te₂ at 2.1 Å", "on_the_relaxed_bare_face": "each element's outermost atom lies at a depth of 0.0 Å for Te and 0.5 Å for Sc", "note": "The lattice lengths are the unstrained crystal's, and the bare levels the strained film's.", "hse06_gap_eV": 0.27, "r2scan_rvv10_gap_without_spin_orbit_coupling_eV": 0.25, "spin_orbit_coupling_included": true, "bare_ionisation_energy_eV": 4.58, "bare_electron_affinity_eV": 4.32}, "fit": "2 cells of Sc₂Te₃(001) on 6 of BiOBr(001), with [100] along [100], in 92.5 Å² and 188 atoms; the film is strained by +0.8% and −5.0% in the plane and +1.8% along its normal", "values": {"valence_offset_eV": null, "conduction_offset_eV": null, "work_of_separation_J_per_m2": 0.24, "shortest_distance_across_A": 3.43, "interface_dipole_eV": null, "alignment": null}, "standard_errors": {"valence_offset_eV": null, "conduction_offset_eV": null, "interface_dipole_eV": null}, "definitions": {"valence_offset_eV": "The film's valence edge less the substrate's.", "conduction_offset_eV": "The film's conduction edge less the substrate's.", "work_of_separation_J_per_m2": "The energy to part the interface into two relaxed slabs, with the film still strained.", "shortest_distance_across_A": "The shortest distance between an atom of the substrate and one of the film.", "interface_dipole_eV": "How far joining raises the film's levels against the substrate's, from where a common vacuum level puts them.", "standard_errors": "Rough allowances for tied endings, a field in a slab, charge in r²SCAN's bands or a semimetal's gap on the k-mesh. They aren't statistical, and leave out the method's own error."}, "search": ["the learned potential PET-MAD, with D3's dispersion, relaxed 32 placings, and has a work of separation of 0.33 J/m² for this one", "BiOBr ends, before relaxing and in one cell of its face, in Br, Bi at 1.5 Å, O₂ at 2.8 Å", "Sc₂Te₃ ends, before relaxing and in one cell of its face, in ScTe₂, Sc₂Te₂ at 2.1 Å"], "other_endings": [], "bonding": "shortest distance across 3.43 Å (Sc–Br, the film's atom first); contacts within 1.17 times their covalent radii and 0.7 Å of both atoms' shortest: none", "structure": {"cell_A": [[7.851, 0.0, 0.0], [0.0, 11.777, 0.0], [0.0, 0.0, 61.44]], "symbols": "Br Bi O O Bi Br Br Bi O O Bi Br Br Bi O O Bi Br Br Bi O O Bi Br Br Bi O O Bi Br Br Bi O O Bi Br Br Bi O O Bi Br Br Bi O O Bi Br Br Bi O O Bi Br Br Bi O O Bi Br Br Bi O O Bi Br Br Bi O O Bi Br Br Bi O O Bi Br Br Bi O O Bi Br Br Bi O O Bi Br Br Bi O O Bi Br Br Bi O O Bi Br Br Bi O O Bi Br Te Te Sc Sc Te Te Sc Sc Te Te Te Te Sc Sc Te Te Sc Sc Te Te Te Te Sc Sc Te Te Sc Sc Te Te Te Te Sc Sc Te Te Sc Sc Te Te Te Te Sc Sc Te Te Sc Sc Te Te Te Te Sc Sc Te Te Sc Sc Te Te Te Te Sc Sc Te Te Sc Sc Te Te Te Te Sc Sc Te Te Sc Sc Te Te", "substrate_atoms": 108, "positions_from_the_learned_potential_A": [[1.96, 0.0, 6.83], [7.85, 1.96, 8.42], [7.85, 0.0, 9.67], [1.96, 1.96, 9.67], [1.96, 0.0, 10.91], [0.0, 1.96, 12.45], [1.96, 0.0, 15.0], [0.0, 1.96, 16.55], [0.0, 0.0, 17.8], [1.96, 1.96, 17.8], [1.96, 0.0, 19.05], [0.0, 1.96, 20.6], [1.96, 0.0, 23.15], [7.84, 1.95, 24.63], [0.01, 11.76, 25.97], [1.96, 1.92, 25.89], [1.96, 0.05, 27.16], [7.85, 2.07, 28.61], [1.96, 3.93, 6.83], [7.85, 5.89, 8.42], [7.85, 3.93, 9.67], [1.96, 5.89, 9.67], [1.96, 3.93, 10.91], [0.0, 5.89, 12.45], [1.96, 3.93, 15.0], [0.0, 5.89, 16.55], [0.0, 3.93, 17.8], [1.96, 5.89, 17.8], [1.96, 3.93, 19.05], [0.0, 5.89, 20.6], [1.96, 3.93, 23.15], [7.84, 5.91, 24.63], [0.0, 3.93, 25.83], [1.96, 5.94, 25.89], [1.96, 3.93, 27.07], [7.85, 5.79, 28.62], [1.96, 7.86, 6.83], [7.85, 9.81, 8.42], [7.85, 7.85, 9.67], [1.96, 9.82, 9.67], [1.96, 7.85, 10.91], [0.0, 9.81, 12.45], [1.96, 7.85, 15.0], [0.0, 9.81, 16.55], [0.0, 7.85, 17.8], [1.96, 9.81, 17.8], [1.96, 7.85, 19.05], [0.0, 9.81, 20.6], [1.96, 7.85, 23.15], [0.01, 9.82, 24.71], [0.0, 7.87, 25.97], [1.97, 9.82, 26.0], [1.96, 7.8, 27.16], [7.73, 9.82, 29.13], [5.88, 0.0, 6.83], [3.92, 1.96, 8.42], [3.92, 0.0, 9.67], [5.89, 1.96, 9.67], [5.89, 0.0, 10.91], [3.93, 1.96, 12.45], [5.89, 0.0, 15.0], [3.93, 1.96, 16.55], [3.93, 0.0, 17.8], [5.89, 1.96, 17.8], [5.89, 0.0, 19.05], [3.93, 1.96, 20.6], [5.89, 0.0, 23.15], [3.93, 1.95, 24.63], [3.92, 11.76, 25.97], [5.89, 1.92, 25.89], [5.89, 0.02, 27.18], [3.93, 2.07, 28.62], [5.88, 3.93, 6.83], [3.92, 5.89, 8.42], [3.92, 3.93, 9.67], [5.89, 5.89, 9.67], [5.89, 3.93, 10.91], [3.93, 5.89, 12.45], [5.89, 3.93, 15.0], [3.93, 5.89, 16.55], [3.93, 3.93, 17.8], [5.89, 5.89, 17.8], [5.89, 3.93, 19.05], [3.93, 5.89, 20.6], [5.89, 3.93, 23.15], [3.93, 5.9, 24.63], [3.92, 3.93, 25.83], [5.89, 5.93, 25.88], [5.89, 3.93, 27.08], [3.93, 5.79, 28.62], [5.88, 7.86, 6.83], [3.92, 9.81, 8.42], [3.92, 7.85, 9.67], [5.89, 9.82, 9.67], [5.89, 7.85, 10.91], [3.93, 9.81, 12.45], [5.89, 7.85, 15.0], [3.93, 9.81, 16.55], [3.93, 7.85, 17.8], [5.89, 9.81, 17.8], [5.89, 7.85, 19.05], [3.93, 9.81, 20.6], [5.89, 7.85, 23.15], [3.92, 9.82, 24.71], [3.92, 7.87, 25.97], [5.89, 9.81, 25.99], [5.89, 7.83, 27.17], [4.06, 9.82, 29.13], [7.85, 3.74, 54.61], [0.01, 10.02, 54.61], [0.0, 1.0, 54.04], [5.89, 9.83, 52.51], [5.72, 0.98, 52.29], [2.14, 1.0, 52.29], [1.96, 9.82, 52.49], [0.0, 0.99, 50.31], [7.83, 9.86, 50.34], [0.02, 3.89, 50.34], [1.99, 0.97, 48.26], [5.86, 1.01, 48.26], [1.97, 9.82, 48.19], [0.0, 0.99, 46.17], [0.08, 3.94, 46.15], [7.78, 9.82, 46.15], [3.93, 0.99, 46.13], [1.97, 9.82, 44.1], [5.91, 1.02, 44.04], [1.94, 0.96, 44.04], [7.82, 9.8, 41.96], [0.03, 3.96, 41.96], [0.01, 6.88, 41.9], [5.89, 3.93, 39.88], [1.89, 0.98, 39.86], [5.97, 0.99, 39.85], [1.96, 3.93, 39.83], [3.93, 0.99, 37.81], [7.83, 3.96, 37.75], [0.03, 9.8, 37.75], [5.93, 0.94, 35.72], [1.94, 1.02, 35.73], [1.97, 3.94, 35.67], [3.93, 0.96, 33.58], [0.09, 9.83, 33.52], [7.7, 3.93, 33.72], [7.85, 0.96, 33.56], [5.89, 9.82, 31.42], [1.97, 1.14, 31.53], [5.89, 0.9, 31.52], [3.92, 9.63, 54.61], [3.93, 4.14, 54.61], [3.93, 6.88, 54.04], [1.97, 3.94, 52.51], [1.8, 6.87, 52.29], [6.06, 6.88, 52.29], [5.89, 3.93, 52.49], [3.93, 6.88, 50.31], [3.91, 3.98, 50.34], [3.95, 9.78, 50.34], [5.92, 6.86, 48.26], [1.94, 6.9, 48.26], [5.89, 3.93, 48.19], [3.93, 6.87, 46.17], [4.01, 9.82, 46.15], [3.85, 3.93, 46.15], [0.0, 6.88, 46.13], [5.89, 3.93, 44.1], [1.99, 6.9, 44.04], [5.87, 6.85, 44.04], [3.9, 3.91, 41.96], [3.96, 9.85, 41.96], [3.93, 0.99, 41.9], [1.96, 9.82, 39.88], [5.82, 6.87, 39.86], [2.04, 6.88, 39.85], [5.89, 9.82, 39.83], [0.0, 6.88, 37.81], [3.9, 9.84, 37.75], [3.95, 3.91, 37.75], [2.0, 6.85, 35.74], [5.86, 6.93, 35.72], [5.89, 9.82, 35.56], [7.85, 6.92, 33.58], [4.09, 3.94, 33.72], [3.84, 9.82, 33.52], [3.94, 6.92, 33.56], [1.97, 3.94, 31.95], [5.89, 6.97, 31.52], [1.96, 6.74, 31.53]], "relaxed_positions_A": [[1.96, 0.0, 6.83], [7.85, 1.96, 8.42], [7.85, 0.0, 9.67], [1.96, 1.96, 9.67], [1.96, 0.0, 10.91], [0.0, 1.96, 12.45], [1.96, 0.0, 15.0], [0.0, 1.96, 16.55], [0.0, 0.0, 17.8], [1.96, 1.96, 17.8], [1.96, 0.0, 19.05], [0.0, 1.96, 20.6], [1.96, 0.0, 23.15], [7.85, 1.95, 24.67], [0.01, 11.76, 25.98], [1.96, 1.92, 25.91], [1.96, 0.03, 27.2], [7.84, 2.05, 28.64], [1.96, 3.93, 6.83], [7.85, 5.89, 8.42], [7.85, 3.93, 9.67], [1.96, 5.89, 9.67], [1.96, 3.93, 10.91], [0.0, 5.89, 12.45], [1.96, 3.93, 15.0], [0.0, 5.89, 16.55], [0.0, 3.93, 17.8], [1.96, 5.89, 17.8], [1.96, 3.93, 19.05], [0.0, 5.89, 20.6], [1.96, 3.93, 23.15], [7.85, 5.9, 24.67], [0.01, 3.93, 25.86], [1.96, 5.93, 25.91], [1.96, 3.93, 27.11], [7.84, 5.8, 28.64], [1.96, 7.86, 6.83], [7.85, 9.81, 8.42], [7.85, 7.85, 9.67], [1.96, 9.82, 9.67], [1.96, 7.85, 10.91], [0.0, 9.81, 12.45], [1.96, 7.85, 15.0], [0.0, 9.81, 16.55], [0.0, 7.85, 17.8], [1.96, 9.81, 17.8], [1.96, 7.85, 19.05], [0.0, 9.81, 20.6], [1.96, 7.85, 23.15], [0.0, 9.81, 24.74], [0.01, 7.87, 25.98], [1.96, 9.81, 25.99], [1.96, 7.82, 27.2], [7.79, 9.82, 28.92], [5.88, 0.0, 6.83], [3.92, 1.96, 8.42], [3.92, 0.0, 9.67], [5.89, 1.96, 9.67], [5.89, 0.0, 10.91], [3.93, 1.96, 12.45], [5.89, 0.0, 15.0], [3.93, 1.96, 16.55], [3.93, 0.0, 17.8], [5.89, 1.96, 17.8], [5.89, 0.0, 19.05], [3.93, 1.96, 20.6], [5.89, 0.0, 23.15], [3.93, 1.95, 24.67], [3.92, 11.76, 25.97], [5.89, 1.93, 25.9], [5.89, 0.01, 27.21], [3.94, 2.05, 28.64], [5.88, 3.93, 6.83], [3.92, 5.89, 8.42], [3.92, 3.93, 9.67], [5.89, 5.89, 9.67], [5.89, 3.93, 10.91], [3.93, 5.89, 12.45], [5.89, 3.93, 15.0], [3.93, 5.89, 16.55], [3.93, 3.93, 17.8], [5.89, 5.89, 17.8], [5.89, 3.93, 19.05], [3.93, 5.89, 20.6], [5.89, 3.93, 23.15], [3.93, 5.9, 24.67], [3.92, 3.93, 25.85], [5.89, 5.92, 25.9], [5.89, 3.93, 27.13], [3.94, 5.8, 28.64], [5.88, 7.86, 6.83], [3.92, 9.81, 8.42], [3.92, 7.85, 9.67], [5.89, 9.82, 9.67], [5.89, 7.85, 10.91], [3.93, 9.81, 12.45], [5.89, 7.85, 15.0], [3.93, 9.81, 16.55], [3.93, 7.85, 17.8], [5.89, 9.81, 17.8], [5.89, 7.85, 19.05], [3.93, 9.81, 20.6], [5.89, 7.85, 23.15], [3.92, 9.81, 24.74], [3.92, 7.87, 25.98], [5.89, 9.81, 25.98], [5.89, 7.84, 27.21], [3.99, 9.82, 28.92], [7.85, 3.74, 54.72], [0.01, 10.03, 54.72], [0.01, 1.0, 54.15], [5.89, 9.83, 52.63], [5.72, 0.99, 52.4], [2.14, 1.0, 52.4], [1.97, 9.83, 52.6], [0.0, 0.99, 50.42], [7.83, 9.87, 50.45], [0.02, 3.9, 50.45], [1.99, 0.97, 48.37], [5.86, 1.01, 48.37], [1.97, 9.82, 48.3], [0.0, 0.99, 46.28], [0.08, 3.94, 46.26], [7.78, 9.82, 46.26], [3.93, 0.99, 46.24], [1.97, 9.83, 44.21], [5.92, 1.02, 44.15], [1.94, 0.97, 44.15], [7.82, 9.8, 42.08], [0.03, 3.96, 42.08], [0.01, 6.88, 42.01], [5.89, 3.94, 39.99], [1.89, 0.99, 39.97], [5.97, 1.0, 39.96], [1.96, 3.94, 39.94], [3.93, 0.99, 37.92], [7.83, 3.96, 37.86], [0.03, 9.81, 37.86], [5.92, 0.95, 35.79], [1.94, 1.02, 35.79], [1.97, 3.94, 35.8], [3.93, 0.98, 33.67], [0.11, 9.83, 33.68], [7.7, 3.93, 33.79], [7.85, 0.98, 33.64], [5.89, 9.83, 31.78], [1.97, 1.16, 31.58], [5.89, 0.85, 31.56], [3.92, 9.63, 54.72], [3.93, 4.14, 54.72], [3.93, 6.89, 54.15], [1.97, 3.94, 52.63], [1.8, 6.88, 52.4], [6.06, 6.89, 52.4], [5.89, 3.94, 52.6], [3.93, 6.88, 50.42], [3.91, 3.98, 50.45], [3.95, 9.79, 50.45], [5.92, 6.86, 48.37], [1.94, 6.9, 48.37], [5.89, 3.93, 48.3], [3.93, 6.88, 46.28], [4.01, 9.83, 46.26], [3.86, 3.93, 46.26], [0.0, 6.88, 46.24], [5.89, 3.94, 44.21], [1.99, 6.91, 44.15], [5.87, 6.86, 44.15], [3.9, 3.92, 42.08], [3.96, 9.85, 42.08], [3.93, 1.0, 42.01], [1.96, 9.83, 39.99], [5.82, 6.88, 39.97], [2.04, 6.89, 39.96], [5.89, 9.82, 39.94], [0.0, 6.88, 37.92], [3.9, 9.85, 37.86], [3.95, 3.92, 37.86], [1.99, 6.86, 35.79], [5.86, 6.92, 35.79], [5.89, 9.83, 35.75], [7.85, 6.9, 33.67], [4.09, 3.94, 33.79], [3.82, 9.82, 33.67], [3.93, 6.9, 33.64], [1.97, 3.94, 32.04], [5.89, 7.02, 31.55], [1.96, 6.72, 31.58]], "largest_force_eV_per_A": 0.07}, "notes_on_the_results": {"warnings": ["Spin–orbit coupling may close or invert Sc₂Te₃'s gap, so its edges may be out by a few tenths of an eV.", "The comparison with measurements had no search of the whole zone, and took every spin–orbit shift from r²SCAN, so it doesn't test how the edges of BiOBr and Sc₂Te₃ are found here."], "why_null": "Values of valence_offset_eV, conduction_offset_eV, interface_dipole_eV and alignment that aren't known to be sound are left out."}, "run_times": ["structure search with the learned potential PET-MAD and D3 (188 atoms): 361 s on 16 vCPUs (AMD EPYC).", "r²SCAN+rVV10 potentials and edges of a bulk crystal in our DFT code, 2 runs (6 to 20 atoms): 6 to 26 s each on 16 vCPUs (AMD EPYC, Intel Xeon).", "HSE06 band edges of a bulk crystal in our DFT code (6 atoms): 8 s on 16 vCPUs (AMD EPYC).", "HSE06 band edges of a bulk crystal in our DFT code (20 atoms): 36 s on 60 vCPUs (AMD EPYC).", "r²SCAN+rVV10 relaxation of a slab in our DFT code, 3 runs (80 to 188 atoms): 60 to 888 s each on 16 vCPUs (AMD EPYC).", "r²SCAN+rVV10 single point of a slab in our DFT code, 3 runs (80 to 188 atoms): 40 to 413 s each on 16 vCPUs (AMD EPYC).", "HSE06 band edges of BiOBr, at listed points and over the zone, in our DFT code (6 atoms): 13 s on 16 vCPUs (AMD EPYC).", "HSE06 band edges of BiOBr over the zone, without and with spin–orbit coupling, each started from r²SCAN, in our DFT code (6 atoms): 175 s on 16 vCPUs (Intel Xeon).", "HSE06 band edges of Sc₂Te₃, at listed points and over the zone, in our DFT code (20 atoms): 26 s on 16 vCPUs (AMD EPYC).", "HSE06 band edges of Sc₂Te₃ over the zone, without and with spin–orbit coupling, each started from r²SCAN, in our DFT code (20 atoms): 594 s on 16 vCPUs (Intel Xeon)."]}